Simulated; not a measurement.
{"material": "I-42d MgGeP₂(110) on F-43m AlP(110)", "family": "junctions of semiconductors and insulators", "design": {"substrate": "AlP", "film": "MgGeP2", "fit": 1}, "method": "One abrupt interface between two stoichiometric slabs in vacuum, at 0 K, with the film strained to the substrate. Indices are on the axes of each space group's standard setting. Each crystal was relaxed beforehand in r²SCAN+rVV10 in VASP. The learned potential PET-MAD ranked its faces and endings, and with D3 chose the arrangement, and but for magnetic metals and some other magnets set the film's thinning and inner displacements and each slab's far face, which DFT holds as they are. r²SCAN+rVV10 in our DFT code (PAW, 480 eV, dipole correction) relaxed up to 6 Å on each side of the interface, and the same atoms of each slab alone, for up to three pairs of endings. The values are those of the pair with the highest work of separation less the cost of its two cuts, which is the potential's less what the bare slabs gain in DFT. Band edges are those of the unstrained bulk crystals in HSE06, plus any spin–orbit shift from r²SCAN in VASP, lined up by the atoms' potentials in each slab's middle, and followed to the interface along any field there.", "check_against_measurements": {"summary": "The valence offsets were compared with published measurements on 103 pairs, whatever face was measured, and the conduction offsets on 40, many of them derived from measured gaps. They were 0.91 and 0.93 eV off (root mean square). Half of the valence offsets were within 0.38 eV, but 19 missed by over 1 eV, and the worst by 3.9 eV. Sorted afterwards, those with a face that is said to be made neutral by a partly filled plane, or with a warning of a field, did no better than predicting no change, and those with a gap of over 6 eV were about 1.2 eV off. The work and the dipole are unchecked. About a fifth of the library was added after this comparison: most of its magnets, ordered alloys and semimetals, every crystal of over 24 atoms, and those with Pr, Nd or a noble gas.", "properties": {"valence offset": {"bar": "missed, with a mean error in a change of 0.92 eV, against a bar of 0.35 and 1.76 for predicting no change", "least_change_taken_as_resolved": "0.95 eV"}, "conduction offset": {"bar": "missed, with a mean error in a change of 0.70 eV, against a bar of 0.35 and 1.42 for predicting no change", "least_change_taken_as_resolved": "0.95 eV"}}}, "known_limit": "Our DFT code often warns that a k-mesh, which is shifted off Γ, lacks the crystal's symmetry. For 107 bulk crystals with that warning, the HSE06 gaps were within 0.1 eV of VASP's. Its effect on the slabs is untested.", "warnings": ["Nothing tests how far the two crystals would react in time, or whether this interface could be grown. Other faces, endings or oxygen contents can give very different values."], "substrate": {"formula": "AlP", "space_group": "F-43m", "lattice_lengths_A": [5.464, 5.464, 5.464], "face": "(110)", "cells_in_the_ending": 1, "outer_planes_before_relaxing": "AlP, AlP at 1.9 Å", "on_the_relaxed_bare_face": "each element's outermost atom lies at a depth of 0.0 Å for P and 0.6 Å for Al", "hse06_gap_eV": 2.27, "r2scan_rvv10_gap_without_spin_orbit_coupling_eV": 1.86, "spin_orbit_coupling_included": false, "bare_ionisation_energy_eV": 6.28, "bare_electron_affinity_eV": 4.02}, "film": {"formula": "MgGeP2", "space_group": "I-42d", "lattice_lengths_A": [5.746, 5.746, 10.588], "face": "(110)", "cells_in_the_ending": 1, "outer_planes_before_relaxing": "MgGeP₂, MgGeP₂ at 2.2 Å", "on_the_relaxed_bare_face": "each element's outermost atom lies at a depth of 0.0 Å for P, 0.7 Å for Mg and 0.8 Å for Ge", "note": "The lattice lengths are the unstrained crystal's, and the bare levels the strained film's.", "hse06_gap_eV": 2.09, "r2scan_rvv10_gap_without_spin_orbit_coupling_eV": 1.67, "spin_orbit_coupling_included": true, "bare_ionisation_energy_eV": 5.7, "bare_electron_affinity_eV": 3.62}, "fit": "1 cell of MgGeP₂(110) on 2 of AlP(110), with [1-1-1] along [1-1-2], in 42.2 Å² and 76 atoms; the film is strained by +3.2% and −4.9% in the plane and +0.0% along its normal", "values": {"valence_offset_eV": 0.26, "conduction_offset_eV": 0.08, "work_of_separation_J_per_m2": 2.01, "shortest_distance_across_A": 2.33, "interface_dipole_eV": -0.32, "alignment": "between types I and II, as the two conduction edges are nearly level"}, "standard_errors": {}, "definitions": {"valence_offset_eV": "The film's valence edge less the substrate's.", "conduction_offset_eV": "The film's conduction edge less the substrate's.", "work_of_separation_J_per_m2": "The energy to part the interface into two relaxed slabs, with the film still strained.", "shortest_distance_across_A": "The shortest distance between an atom of the substrate and one of the film.", "interface_dipole_eV": "How far joining raises the film's levels against the substrate's, from where a common vacuum level puts them."}, "search": ["the learned potential PET-MAD, with D3's dispersion, relaxed 32 placings, and has a work of separation of 1.99 J/m² for this one", "AlP ends, before relaxing and in one cell of its face, in AlP, AlP at 1.9 Å", "MgGeP₂ ends, before relaxing and in one cell of its face, in MgGeP₂, MgGeP₂ at 2.2 Å"], "other_endings": [], "bonding": "shortest distance across 2.33 Å (P–Al, the film's atom first); contacts within 1.17 times their covalent radii and 0.7 Å of both atoms' shortest: P–Al 4.7 per nm² at 2.33–2.41 Å, Ge–P 2.4 per nm² at 2.37 Å, Mg–P 2.4 per nm² at 2.47 Å", "structure": {"cell_A": [[3.863, 5.464, 0.0], [-3.863, 5.464, 0.0], [0.0, 0.0, 50.4]], "symbols": "Al P Al P Al P Al P Al P Al P Al P Al P Al P Al P Al P Al P Al P Al P Al P Al P Al P Al P Al P Al P P Mg Ge P P Mg Ge P P Mg Ge P P Mg Ge P P Mg Ge P P Mg Ge P P Mg Ge P P Mg Ge P P Mg Ge P", "substrate_atoms": 40, "positions_from_the_learned_potential_A": [[-1.94, 7.79, 7.72], [-0.0, 1.22, 7.12], [-0.0, 0.0, 9.14], [1.93, 4.1, 9.23], [-1.93, 8.18, 11.17], [0.0, 1.34, 11.13], [0.0, 0.0, 13.08], [1.93, 4.1, 13.08], [1.93, 2.73, 15.01], [0.0, 1.37, 15.01], [0.0, 0.0, 16.94], [1.93, 4.1, 16.94], [1.93, 2.73, 18.87], [-0.0, 1.37, 18.87], [3.86, 5.46, 20.81], [1.93, 4.1, 20.78], [1.93, 2.75, 22.7], [0.02, 1.36, 22.76], [3.81, 5.44, 24.68], [1.92, 4.1, 24.58], [1.93, 7.79, 7.72], [-0.0, 6.69, 7.12], [-0.0, 5.47, 9.14], [-1.93, 4.1, 9.23], [1.93, 8.18, 11.17], [0.0, 6.81, 11.13], [0.0, 5.46, 13.08], [-1.93, 4.1, 13.08], [1.93, 8.2, 15.01], [0.0, 6.83, 15.01], [0.0, 5.46, 16.94], [-1.93, 4.1, 16.94], [1.93, 8.2, 18.87], [0.0, 6.83, 18.87], [0.0, 5.46, 20.79], [-1.93, 4.09, 20.82], [1.93, 8.18, 22.74], [-0.02, 6.84, 22.7], [0.06, 5.48, 24.63], [-1.92, 4.11, 24.69], [-0.04, 1.22, 43.28], [-1.92, 7.96, 42.58], [2.1, 7.73, 42.44], [0.17, 6.58, 42.89], [-1.89, 4.05, 41.0], [0.0, 0.1, 40.97], [-0.02, 5.42, 40.87], [1.86, 4.1, 40.67], [-0.09, 6.78, 38.96], [-1.94, 2.78, 38.8], [-1.92, 8.19, 38.79], [0.1, 1.33, 38.72], [2.02, 4.08, 36.91], [-0.01, 5.52, 36.78], [3.86, 5.47, 36.78], [-2.03, 4.08, 36.65], [-0.1, 1.35, 34.88], [1.93, 2.79, 34.75], [-1.94, 2.74, 34.75], [0.09, 6.81, 34.62], [-1.85, 4.08, 32.84], [-0.01, 0.05, 32.72], [-0.01, 5.47, 32.72], [1.83, 4.08, 32.59], [-0.09, 6.82, 30.83], [-1.93, 2.79, 30.66], [1.93, 2.74, 30.69], [0.09, 1.33, 30.51], [2.01, 4.09, 28.81], [-0.01, 5.54, 28.68], [0.01, 10.9, 28.62], [-2.0, 4.06, 28.48], [-0.1, 1.32, 26.67], [1.94, 2.79, 26.67], [1.84, 8.16, 26.59], [0.05, 6.78, 26.55]], "relaxed_positions_A": [[-1.94, 7.79, 7.72], [-0.0, 1.22, 7.12], [-0.0, 0.0, 9.14], [1.93, 4.1, 9.23], [-1.93, 8.18, 11.17], [0.0, 1.34, 11.13], [0.0, 0.0, 13.08], [1.93, 4.1, 13.08], [1.93, 2.73, 15.01], [0.0, 1.37, 15.01], [0.0, 0.0, 16.94], [1.93, 4.1, 16.94], [1.93, 2.73, 18.87], [0.0, 1.37, 18.87], [3.86, 5.47, 20.82], [1.93, 4.1, 20.78], [1.93, 2.75, 22.71], [0.02, 1.36, 22.77], [3.8, 5.44, 24.69], [1.91, 4.1, 24.6], [1.93, 7.79, 7.72], [-0.0, 6.69, 7.12], [-0.0, 5.47, 9.14], [-1.93, 4.1, 9.23], [1.93, 8.18, 11.17], [0.0, 6.81, 11.13], [0.0, 5.46, 13.08], [-1.93, 4.1, 13.08], [1.93, 8.2, 15.01], [0.0, 6.83, 15.01], [0.0, 5.46, 16.94], [-1.93, 4.1, 16.94], [1.93, 8.2, 18.87], [0.0, 6.83, 18.87], [0.0, 5.46, 20.8], [-1.93, 4.09, 20.82], [1.93, 8.17, 22.75], [-0.02, 6.83, 22.71], [0.05, 5.48, 24.64], [-1.92, 4.1, 24.71], [-0.03, 1.22, 43.31], [-1.91, 7.96, 42.61], [2.11, 7.73, 42.46], [0.17, 6.58, 42.91], [-1.88, 4.05, 41.03], [0.01, 0.1, 40.99], [-0.02, 5.42, 40.89], [1.87, 4.09, 40.69], [-0.08, 6.78, 38.98], [-1.94, 2.78, 38.82], [-1.91, 8.18, 38.82], [0.1, 1.33, 38.74], [2.02, 4.08, 36.93], [-0.0, 5.52, 36.81], [3.86, 5.47, 36.8], [-2.03, 4.08, 36.67], [-0.09, 1.35, 34.9], [1.93, 2.78, 34.77], [-1.93, 2.74, 34.77], [0.09, 6.81, 34.64], [-1.84, 4.08, 32.87], [-0.0, 0.05, 32.74], [-0.0, 5.47, 32.74], [1.83, 4.08, 32.61], [-0.09, 6.82, 30.85], [-1.92, 2.79, 30.69], [1.93, 2.73, 30.71], [0.1, 1.33, 30.54], [2.0, 4.08, 28.83], [-0.01, 5.54, 28.7], [0.0, 10.9, 28.63], [-2.0, 4.06, 28.5], [-0.09, 1.32, 26.69], [1.95, 2.79, 26.69], [1.85, 8.16, 26.61], [0.05, 6.78, 26.57]], "largest_force_eV_per_A": 0.015}, "run_times": ["structure search with the learned potential PET-MAD and D3 (76 atoms): 165 s on 16 vCPUs (AMD EPYC).", "r²SCAN+rVV10 potentials and edges of a bulk crystal in our DFT code, 2 runs (2 to 8 atoms): 5 to 12 s each on 16 vCPUs (AMD EPYC).", "HSE06 band edges of a bulk crystal in our DFT code, 2 runs (2 to 8 atoms): 4 to 10 s each on 16 vCPUs (AMD EPYC).", "r²SCAN+rVV10 relaxation of a slab in our DFT code, 3 runs (36 to 76 atoms): 38 to 91 s each on 16 vCPUs (AMD EPYC, Intel Xeon).", "r²SCAN+rVV10 single point of a slab in our DFT code, 3 runs (36 to 76 atoms): 19 to 61 s each on 16 vCPUs (AMD EPYC)."]}